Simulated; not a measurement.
{"material": "F-43m LuNiSb(110) on Pnma YScO₃(100)", "family": "junctions of semiconductors and insulators", "design": {"substrate": "YScO3", "film": "LuNiSb", "fit": 1}, "method": "One abrupt interface between two stoichiometric slabs in vacuum, at 0 K, with the film strained to the substrate. Indices are on the axes of each space group's standard setting. Each crystal was relaxed beforehand in r²SCAN+rVV10 in VASP. The learned potential PET-MAD ranked its faces and endings, and with D3 chose the arrangement, and but for magnetic metals and some other magnets set the film's thinning and inner displacements and each slab's far face, which DFT holds as they are. r²SCAN+rVV10 in our DFT code (PAW, 480 eV, dipole correction) relaxed up to 6 Å on each side of the interface, and the same atoms of each slab alone, for up to three pairs of endings. The values are those of the pair with the highest work of separation less the cost of its two cuts, which is the potential's less what the bare slabs gain in DFT. Band edges are those of the unstrained bulk crystals in HSE06, plus any spin–orbit shift from r²SCAN in VASP, lined up by the atoms' potentials in each slab's middle, and followed to the interface along any field there.", "check_against_measurements": {"summary": "The valence offsets were compared with published measurements on 103 pairs, whatever face was measured, and the conduction offsets on 40, many of them derived from measured gaps. They were 0.91 and 0.93 eV off (root mean square). Half of the valence offsets were within 0.38 eV, but 19 missed by over 1 eV, and the worst by 3.9 eV. Sorted afterwards, those with a face that is said to be made neutral by a partly filled plane, or with a warning of a field, did no better than predicting no change, and those with a gap of over 6 eV were about 1.2 eV off. The work and the dipole are unchecked. About a fifth of the library was added after this comparison: most of its magnets, ordered alloys and semimetals, every crystal of over 24 atoms, and those with Pr, Nd or a noble gas.", "properties": {"valence offset": {"bar": "missed, with a mean error in a change of 0.92 eV, against a bar of 0.35 and 1.76 for predicting no change", "least_change_taken_as_resolved": "0.95 eV"}, "conduction offset": {"bar": "missed, with a mean error in a change of 0.70 eV, against a bar of 0.35 and 1.42 for predicting no change", "least_change_taken_as_resolved": "0.95 eV"}}}, "known_limit": "Where our DFT code holds a lanthanide's 4f shell in the core, it uses pslibrary's PAW files with an added f projector. That projector was set by agreement with VASP, so a repeat in VASP isn't wholly independent.", "warnings": ["The 4f electrons of Lu are held in the core, as for a trivalent atom, by pslibrary's PAW files with an added f projector that was set by agreement with VASP.", "Nothing tests how far the two crystals would react in time, or whether this interface could be grown. Other faces, endings or oxygen contents can give very different values."], "caution": "Some of these results are doubtful; see the notes after them.", "substrate": {"formula": "YScO3", "space_group": "Pnma", "lattice_lengths_A": [5.715, 7.888, 5.417], "face": "(100)", "cells_in_the_ending": 1, "outer_planes_before_relaxing": "O₂, YO at 0.8 Å, Sc₂ at 1.1 Å, YO at 1.4 Å", "on_the_relaxed_bare_face": "each element's outermost atom lies at a depth of 0.0 Å for O, 0.7 Å for Y and 0.9 Å for Sc", "hse06_gap_eV": 6.3, "r2scan_rvv10_gap_without_spin_orbit_coupling_eV": 5.03, "spin_orbit_coupling_included": true, "bare_ionisation_energy_eV": 7.09, "bare_electron_affinity_eV": 0.79}, "film": {"formula": "LuNiSb", "space_group": "F-43m", "lattice_lengths_A": [6.199, 6.199, 6.199], "face": "(110)", "cells_in_the_ending": 1, "outer_planes_before_relaxing": "LuNiSb, LuNiSb at 2.2 Å", "on_the_relaxed_bare_face": "each element's outermost atom lies at a depth of 0.0 Å for Sb, 0.1 Å for Lu and 0.3 Å for Ni", "note": "The lattice lengths are the unstrained crystal's, and the bare levels the strained film's.", "hse06_gap_eV": 0.34, "r2scan_rvv10_gap_without_spin_orbit_coupling_eV": 0.32, "spin_orbit_coupling_included": true, "bare_ionisation_energy_eV": 3.89, "bare_electron_affinity_eV": 3.54}, "fit": "3 cells of LuNiSb(110) on 2 of YScO₃(100), with [1-1-2] along [010], in 85.5 Å² and 239 atoms; the film is strained by +3.9% and +0.9% in the plane and −1.5% along its normal", "values": {"valence_offset_eV": 3.89, "conduction_offset_eV": -2.06, "work_of_separation_J_per_m2": 1.4, "shortest_distance_across_A": 2.01, "interface_dipole_eV": 0.69, "alignment": "straddling (type I), with the lower conduction edge in LuNiSb and the higher valence edge in LuNiSb"}, "standard_errors": {}, "definitions": {"valence_offset_eV": "The film's valence edge less the substrate's.", "conduction_offset_eV": "The film's conduction edge less the substrate's.", "work_of_separation_J_per_m2": "The energy to part the interface into two relaxed slabs, with the film still strained.", "shortest_distance_across_A": "The shortest distance between an atom of the substrate and one of the film.", "interface_dipole_eV": "How far joining raises the film's levels against the substrate's, from where a common vacuum level puts them."}, "search": ["the learned potential PET-MAD, with D3's dispersion, relaxed 32 placings, and has a work of separation of 1.46 J/m² for this one", "YScO₃ ends, before relaxing and in one cell of its face, in O₂, YO at 0.8 Å, Sc₂ at 1.1 Å, YO at 1.4 Å", "LuNiSb ends, before relaxing and in one cell of its face, in LuNiSb, LuNiSb at 2.2 Å"], "other_endings": [], "bonding": "shortest distance across 2.01 Å (Ni–O, the film's atom first); contacts within 1.17 times their covalent radii and 0.7 Å of both atoms' shortest: Ni–O 2.3 per nm² at 2.01–2.16 Å, Lu–O 4.7 per nm² at 2.09–2.26 Å, Sb–Sc 2.3 per nm² at 3.00–3.59 Å, Sb–Y 2.3 per nm² at 3.09–3.20 Å, Ni–Y 1.2 per nm² at 3.26 Å, Ni–Sc 1.2 per nm² at 3.34 Å", "structure": {"cell_A": [[0.0, 7.888, 0.0], [-10.834, 0.0, 0.0], [0.0, 0.0, 56.0]], "symbols": "O O Y O Sc Sc O Y O O O O Y O Sc Sc O Y O O O O Y O Sc Sc O Y O O O O Y O Sc Sc O Y O O O O Y O Sc Sc O Y O O O O Y O Sc Sc O Y O O O O Y O Sc Sc O Y O O O O Y O Sc Sc O Y O O O O Y O Sc Sc O Y O O O O Y O Sc Sc O Y O O O O Y O Sc Sc O Y O O O O Y O Sc Sc O Y O O O O Y O Sc Sc O Y O O O O Y O Sc Sc O Y O O Lu Ni Sb Lu Ni Sb Lu Ni Sb Lu Ni Sb Lu Ni Sb Lu Ni Sb Lu Ni Sb Lu Ni Sb Lu Ni Sb Lu Ni Sb Lu Ni Sb Lu Ni Sb Lu Ni Sb Lu Ni Sb Lu Ni Sb Lu Ni Sb Lu Ni Sb Lu Ni Sb Lu Ni Sb Lu Ni Sb Lu Ni Sb Lu Ni Sb Lu Ni Sb Lu Ni Sb Lu Ni Sb Lu Ni Sb Lu Ni Sb Lu Ni Sb Lu Ni Sb Lu Ni Sb Lu Ni Sb Lu Ni Sb Lu Ni Sb", "substrate_atoms": 140, "positions_from_the_learned_potential_A": [[-1.98, 3.81, 6.78], [-1.98, 0.14, 6.78], [-2.62, 5.92, 7.45], [-4.84, 1.97, 7.23], [-5.59, 0.12, 7.64], [-5.59, 3.83, 7.63], [-0.51, 5.92, 7.79], [-2.76, 1.98, 7.79], [-3.84, 4.49, 8.73], [-3.84, 7.35, 8.73], [-1.02, 3.44, 9.38], [-1.02, 0.51, 9.38], [-5.27, 5.92, 10.05], [-3.43, 1.97, 10.06], [-2.74, 0.02, 10.42], [-2.74, 3.92, 10.42], [-2.03, 5.92, 10.67], [-0.11, 1.97, 10.81], [-4.37, 4.48, 11.56], [-4.37, 7.35, 11.57], [-1.68, 3.41, 12.18], [-1.68, 0.53, 12.18], [-2.81, 5.92, 12.91], [-4.71, 1.97, 12.95], [-5.42, 0.0, 13.28], [-5.42, 3.94, 13.28], [-0.7, 5.92, 13.6], [-2.61, 1.97, 13.64], [-3.73, 4.48, 14.38], [-3.73, 7.36, 14.38], [-1.03, 3.41, 15.03], [-1.03, 0.53, 15.03], [-5.31, 5.92, 15.77], [-3.41, 1.97, 15.81], [-2.71, 0.0, 16.14], [-2.71, 3.94, 16.14], [-2.01, 5.92, 16.46], [-0.1, 1.97, 16.5], [-4.39, 4.48, 17.24], [-4.39, 7.36, 17.24], [-1.68, 3.41, 17.89], [-1.68, 0.53, 17.89], [-2.81, 5.92, 18.63], [-4.71, 1.97, 18.67], [-5.42, 0.0, 18.99], [-5.42, 3.94, 18.99], [-0.7, 5.92, 19.32], [-2.61, 1.97, 19.36], [-3.73, 4.48, 20.09], [-3.73, 7.36, 20.09], [-1.0, 3.41, 20.77], [-1.05, 0.51, 20.73], [-5.34, 5.83, 21.48], [-3.36, 1.96, 21.53], [-2.71, 7.87, 21.76], [-2.66, 3.92, 21.88], [-1.99, 5.89, 22.15], [-0.12, 1.88, 22.2], [-4.31, 4.5, 23.01], [-4.38, 7.38, 22.84], [-1.7, 3.23, 23.61], [-1.75, 0.24, 23.75], [-2.88, 6.14, 24.23], [-4.74, 2.08, 24.36], [-5.47, 7.86, 24.43], [-5.21, 4.08, 24.84], [-0.85, 5.75, 25.23], [-2.7, 1.74, 25.09], [-3.55, 4.9, 25.89], [-3.89, 7.74, 25.74], [-7.4, 3.81, 6.78], [-7.4, 0.14, 6.78], [-8.04, 5.92, 7.45], [-10.26, 1.97, 7.23], [-0.17, 0.12, 7.64], [-0.17, 3.83, 7.63], [-5.92, 5.92, 7.79], [-8.18, 1.98, 7.79], [-9.26, 4.49, 8.73], [-9.26, 7.35, 8.73], [-6.43, 3.44, 9.38], [-6.43, 0.51, 9.38], [-10.69, 5.92, 10.05], [-8.84, 1.97, 10.06], [-8.16, 0.02, 10.42], [-8.16, 3.92, 10.42], [-7.45, 5.92, 10.67], [-5.53, 1.97, 10.81], [-9.79, 4.48, 11.56], [-9.79, 7.35, 11.57], [-7.1, 3.41, 12.18], [-7.1, 0.53, 12.18], [-8.23, 5.92, 12.91], [-10.13, 1.97, 12.95], [0.0, 0.0, 13.28], [0.0, 3.94, 13.28], [-6.12, 5.92, 13.6], [-8.02, 1.97, 13.64], [-9.15, 4.48, 14.38], [-9.15, 7.36, 14.38], [-6.44, 3.41, 15.03], [-6.44, 0.53, 15.03], [-10.73, 5.92, 15.77], [-8.83, 1.97, 15.81], [-8.13, 0.0, 16.14], [-8.13, 3.94, 16.14], [-7.42, 5.92, 16.46], [-5.52, 1.97, 16.5], [-9.81, 4.48, 17.24], [-9.81, 7.36, 17.24], [-7.1, 3.41, 17.89], [-7.1, 0.53, 17.89], [-8.23, 5.92, 18.63], [-10.13, 1.97, 18.67], [0.0, 0.0, 18.99], [0.0, 3.94, 18.99], [-6.12, 5.92, 19.32], [-8.02, 1.97, 19.36], [-9.15, 4.48, 20.09], [-9.15, 7.36, 20.09], [-6.43, 3.54, 20.8], [-6.49, 0.63, 20.67], [-10.72, 5.9, 21.46], [-8.81, 2.02, 21.66], [-8.11, 7.85, 21.81], [-8.15, 4.0, 21.86], [-7.47, 5.94, 22.22], [-5.5, 2.09, 22.17], [-9.82, 4.48, 23.05], [-9.93, 7.45, 22.83], [-7.04, 3.57, 23.7], [-6.94, 0.74, 23.33], [-8.07, 5.57, 24.57], [-10.41, 1.8, 24.37], [-10.71, 7.66, 24.71], [-0.1, 3.87, 24.7], [-5.97, 5.98, 24.72], [-8.27, 1.89, 24.61], [-9.11, 3.78, 25.64], [-8.7, 7.59, 25.35], [-1.88, 5.27, 49.12], [-1.0, 2.62, 48.98], [-0.07, 0.05, 49.22], [-1.89, 1.31, 47.0], [-1.0, 6.58, 46.98], [-3.68, 6.61, 46.99], [-1.88, 5.26, 44.82], [-0.98, 2.66, 44.83], [-0.07, 0.02, 44.82], [-1.88, 1.32, 42.67], [-0.98, 6.6, 42.67], [-3.68, 6.6, 42.67], [-9.1, 2.64, 40.51], [-0.98, 2.66, 40.51], [-0.07, 0.02, 40.51], [-1.88, 1.32, 38.36], [-0.98, 6.6, 38.36], [-3.68, 6.6, 38.36], [-1.88, 5.27, 36.2], [-0.98, 2.66, 36.2], [-0.07, 0.02, 36.2], [-1.88, 1.32, 34.04], [-0.98, 6.6, 34.04], [-3.68, 6.6, 34.04], [-1.87, 5.27, 31.9], [-0.97, 2.69, 31.91], [-0.05, 0.01, 31.88], [-1.9, 1.33, 29.83], [-0.97, 6.61, 29.71], [-3.6, 6.52, 29.73], [-1.81, 5.29, 27.23], [-1.08, 2.76, 27.66], [-0.18, 0.28, 27.65], [-5.49, 0.01, 49.12], [-4.62, 5.25, 48.98], [-3.68, 2.68, 49.22], [-5.5, 3.94, 47.0], [-4.61, 1.32, 46.98], [-7.29, 1.35, 46.99], [-5.5, 0.0, 44.82], [-4.59, 5.29, 44.83], [-3.69, 2.65, 44.82], [-5.49, 3.95, 42.67], [-4.59, 1.35, 42.67], [-7.29, 1.34, 42.67], [-1.88, 5.27, 40.51], [-4.59, 5.29, 40.51], [-3.68, 2.65, 40.51], [-5.49, 3.95, 38.36], [-4.59, 1.35, 38.36], [-7.29, 1.34, 38.36], [-5.49, 0.01, 36.2], [-4.59, 5.29, 36.2], [-3.68, 2.65, 36.2], [-5.49, 3.95, 34.04], [-4.59, 1.35, 34.04], [-7.29, 1.34, 34.04], [-5.52, 7.86, 31.88], [-4.58, 5.29, 31.91], [-3.7, 2.63, 31.93], [-5.51, 3.93, 29.81], [-4.61, 1.24, 29.82], [-7.28, 1.33, 29.55], [-5.13, 7.8, 27.51], [-4.5, 5.13, 27.69], [-3.68, 2.67, 27.84], [-9.1, 2.64, 49.12], [-8.23, 7.88, 48.98], [-7.29, 5.31, 49.22], [-9.11, 6.57, 47.0], [-8.22, 3.95, 46.98], [-0.07, 3.98, 46.99], [-9.11, 2.63, 44.82], [-8.2, 0.03, 44.83], [-7.3, 5.28, 44.82], [-9.1, 6.58, 42.67], [-8.2, 3.98, 42.67], [-0.07, 3.97, 42.67], [-5.49, 0.01, 40.51], [-8.2, 0.03, 40.51], [-7.29, 5.28, 40.51], [-9.1, 6.58, 38.36], [-8.2, 3.98, 38.36], [-0.07, 3.97, 38.36], [-9.1, 2.64, 36.2], [-8.2, 0.03, 36.2], [-7.29, 5.28, 36.2], [-9.1, 6.58, 34.04], [-8.2, 3.98, 34.04], [-0.07, 3.97, 34.04], [-9.1, 2.63, 31.84], [-8.22, 0.03, 31.82], [-7.33, 5.29, 31.89], [-9.07, 6.66, 29.58], [-8.23, 4.03, 29.76], [-0.11, 4.07, 29.72], [-9.21, 2.91, 27.56], [-8.11, 0.24, 27.17], [-7.1, 5.35, 27.67]], "relaxed_positions_A": [[-1.98, 3.81, 6.78], [-1.98, 0.14, 6.78], [-2.62, 5.92, 7.45], [-4.84, 1.97, 7.23], [-5.59, 0.12, 7.64], [-5.59, 3.83, 7.63], [-0.51, 5.92, 7.79], [-2.76, 1.98, 7.79], [-3.84, 4.49, 8.73], [-3.84, 7.35, 8.73], [-1.02, 3.44, 9.38], [-1.02, 0.51, 9.38], [-5.27, 5.92, 10.05], [-3.43, 1.97, 10.06], [-2.74, 0.02, 10.42], [-2.74, 3.92, 10.42], [-2.03, 5.92, 10.67], [-0.11, 1.97, 10.81], [-4.37, 4.48, 11.56], [-4.37, 7.35, 11.57], [-1.68, 3.41, 12.18], [-1.68, 0.53, 12.18], [-2.81, 5.92, 12.91], [-4.71, 1.97, 12.95], [-5.42, 0.0, 13.28], [-5.42, 3.94, 13.28], [-0.7, 5.92, 13.6], [-2.61, 1.97, 13.64], [-3.73, 4.48, 14.38], [-3.73, 7.36, 14.38], [-1.03, 3.41, 15.03], [-1.03, 0.53, 15.03], [-5.31, 5.92, 15.77], [-3.41, 1.97, 15.81], [-2.71, 0.0, 16.14], [-2.71, 3.94, 16.14], [-2.01, 5.92, 16.46], [-0.1, 1.97, 16.5], [-4.39, 4.48, 17.24], [-4.39, 7.36, 17.24], [-1.68, 3.41, 17.89], [-1.68, 0.53, 17.89], [-2.81, 5.92, 18.63], [-4.71, 1.97, 18.67], [-5.42, 0.0, 18.99], [-5.42, 3.94, 18.99], [-0.7, 5.92, 19.32], [-2.61, 1.97, 19.36], [-3.73, 4.48, 20.09], [-3.73, 7.36, 20.09], [-1.0, 3.4, 20.75], [-1.06, 0.53, 20.7], [-5.36, 5.84, 21.52], [-3.36, 1.96, 21.53], [-2.71, 7.87, 21.77], [-2.65, 3.93, 21.88], [-1.97, 5.89, 22.14], [-0.12, 1.86, 22.22], [-4.31, 4.49, 22.99], [-4.39, 7.4, 22.85], [-1.68, 3.24, 23.6], [-1.75, 0.26, 23.72], [-2.87, 6.14, 24.23], [-4.72, 2.08, 24.36], [-5.47, 7.88, 24.46], [-5.19, 4.07, 24.86], [-0.85, 5.76, 25.24], [-2.69, 1.76, 25.07], [-3.51, 4.84, 25.83], [-3.86, 7.74, 25.74], [-7.4, 3.81, 6.78], [-7.4, 0.14, 6.78], [-8.04, 5.92, 7.45], [-10.26, 1.97, 7.23], [-0.17, 0.12, 7.64], [-0.17, 3.83, 7.63], [-5.92, 5.92, 7.79], [-8.18, 1.98, 7.79], [-9.26, 4.49, 8.73], [-9.26, 7.35, 8.73], [-6.43, 3.44, 9.38], [-6.43, 0.51, 9.38], [-10.69, 5.92, 10.05], [-8.84, 1.97, 10.06], [-8.16, 0.02, 10.42], [-8.16, 3.92, 10.42], [-7.45, 5.92, 10.67], [-5.53, 1.97, 10.81], [-9.79, 4.48, 11.56], [-9.79, 7.35, 11.57], [-7.1, 3.41, 12.18], [-7.1, 0.53, 12.18], [-8.23, 5.92, 12.91], [-10.13, 1.97, 12.95], [0.0, 0.0, 13.28], [0.0, 3.94, 13.28], [-6.12, 5.92, 13.6], [-8.02, 1.97, 13.64], [-9.15, 4.48, 14.38], [-9.15, 7.36, 14.38], [-6.44, 3.41, 15.03], [-6.44, 0.53, 15.03], [-10.73, 5.92, 15.77], [-8.83, 1.97, 15.81], [-8.13, 0.0, 16.14], [-8.13, 3.94, 16.14], [-7.42, 5.92, 16.46], [-5.52, 1.97, 16.5], [-9.81, 4.48, 17.24], [-9.81, 7.36, 17.24], [-7.1, 3.41, 17.89], [-7.1, 0.53, 17.89], [-8.23, 5.92, 18.63], [-10.13, 1.97, 18.67], [0.0, 0.0, 18.99], [0.0, 3.94, 18.99], [-6.12, 5.92, 19.32], [-8.02, 1.97, 19.36], [-9.15, 4.48, 20.09], [-9.15, 7.36, 20.09], [-6.44, 3.54, 20.78], [-6.5, 0.63, 20.66], [-10.71, 5.9, 21.47], [-8.83, 2.02, 21.63], [-8.11, 7.86, 21.83], [-8.15, 3.99, 21.88], [-7.49, 5.94, 22.2], [-5.5, 2.1, 22.19], [-9.82, 4.49, 23.06], [-9.96, 7.51, 22.79], [-7.04, 3.54, 23.68], [-6.93, 0.73, 23.33], [-8.04, 5.53, 24.61], [-10.4, 1.81, 24.4], [-10.71, 7.65, 24.72], [-0.08, 3.88, 24.72], [-5.93, 5.97, 24.66], [-8.25, 1.86, 24.65], [-9.1, 3.76, 25.67], [-8.71, 7.56, 25.28], [-1.86, 5.25, 49.1], [-0.98, 2.61, 48.96], [-0.04, 0.04, 49.2], [-1.86, 1.29, 46.98], [-0.97, 6.57, 46.96], [-3.66, 6.59, 46.97], [-1.86, 5.25, 44.8], [-0.96, 2.65, 44.81], [-0.05, 0.0, 44.8], [-1.86, 1.31, 42.65], [-0.96, 6.59, 42.65], [-3.66, 6.58, 42.65], [-9.08, 2.62, 40.49], [-0.96, 2.64, 40.49], [-0.05, 0.01, 40.49], [-1.86, 1.31, 38.34], [-0.96, 6.59, 38.34], [-3.66, 6.58, 38.34], [-1.86, 5.25, 36.18], [-0.96, 2.64, 36.18], [-0.05, 0.01, 36.18], [-1.86, 1.31, 34.02], [-0.96, 6.59, 34.02], [-3.66, 6.58, 34.02], [-1.85, 5.25, 31.89], [-0.94, 2.67, 31.9], [-0.02, -0.01, 31.87], [-1.89, 1.25, 29.85], [-0.94, 6.57, 29.71], [-3.59, 6.48, 29.73], [-1.84, 5.26, 27.22], [-1.04, 2.72, 27.7], [-0.11, 0.26, 27.67], [-5.47, -0.01, 49.1], [-4.59, 5.23, 48.96], [-3.66, 2.67, 49.2], [-5.47, 3.92, 46.98], [-4.58, 1.31, 46.96], [-7.27, 1.33, 46.97], [-5.47, -0.01, 44.8], [-4.57, 5.27, 44.81], [-3.66, 2.63, 44.8], [-5.47, 3.94, 42.65], [-4.57, 1.33, 42.65], [-7.27, 1.32, 42.65], [-1.86, 5.25, 40.49], [-4.57, 5.27, 40.49], [-3.66, 2.64, 40.49], [-5.47, 3.94, 38.34], [-4.57, 1.33, 38.34], [-7.27, 1.32, 38.34], [-5.47, -0.01, 36.18], [-4.57, 5.27, 36.18], [-3.66, 2.64, 36.18], [-5.47, 3.94, 34.02], [-4.57, 1.33, 34.02], [-7.27, 1.32, 34.02], [-5.49, 7.85, 31.86], [-4.57, 5.27, 31.9], [-3.67, 2.62, 31.92], [-5.51, 3.91, 29.81], [-4.59, 1.24, 29.8], [-7.24, 1.31, 29.55], [-5.08, 7.8, 27.51], [-4.51, 5.09, 27.73], [-3.61, 2.67, 27.88], [-9.08, 2.62, 49.1], [-8.2, 7.86, 48.96], [-7.27, 5.3, 49.2], [-9.09, 6.55, 46.98], [-8.19, 3.94, 46.96], [-0.04, 3.96, 46.97], [-9.08, 2.62, 44.8], [-8.18, 0.02, 44.81], [-7.27, 5.26, 44.8], [-9.08, 6.56, 42.65], [-8.18, 3.96, 42.65], [-0.05, 3.95, 42.65], [-5.47, -0.01, 40.49], [-8.18, 0.01, 40.49], [-7.27, 5.27, 40.49], [-9.08, 6.56, 38.34], [-8.18, 3.96, 38.34], [-0.05, 3.95, 38.34], [-9.08, 2.62, 36.18], [-8.18, 0.01, 36.18], [-7.27, 5.27, 36.18], [-9.08, 6.56, 34.02], [-8.18, 3.96, 34.02], [-0.05, 3.95, 34.02], [-9.07, 2.62, 31.81], [-8.19, 0.02, 31.81], [-7.3, 5.28, 31.88], [-9.05, 6.62, 29.59], [-8.2, 4.03, 29.73], [-0.09, 4.06, 29.7], [-9.17, 2.88, 27.56], [-8.09, 0.18, 27.13], [-7.06, 5.36, 27.65]], "largest_force_eV_per_A": 0.048}, "notes_on_the_results": {"warnings": ["The joined cell has next to no gap in r²SCAN, so the offsets depend on how the states there are filled."]}, "run_times": ["structure search with the learned potential PET-MAD and D3 (239 atoms): 500 s on 16 vCPUs (AMD EPYC).", "r²SCAN+rVV10 potentials and edges of a bulk crystal in our DFT code (20 atoms): 13 s on 16 vCPUs (AMD EPYC).", "HSE06 band edges of a bulk crystal in our DFT code (20 atoms): 14 s on 60 vCPUs (AMD EPYC).", "r²SCAN+rVV10 potentials and edges of a bulk crystal in our DFT code (3 atoms): 5 s on 16 vCPUs (AMD EPYC).", "HSE06 band edges of a bulk crystal in our DFT code (3 atoms): 75 s on 16 vCPUs (AMD EPYC).", "r²SCAN+rVV10 relaxation of a slab in our DFT code, 3 runs (99 to 239 atoms): 1,542 to 9,760 s each on 16 vCPUs (AMD EPYC, Intel Xeon).", "r²SCAN+rVV10 single point of a slab in our DFT code (239 atoms): 1,548 s on 60 vCPUs (AMD EPYC).", "r²SCAN+rVV10 relaxation of a slab in our DFT code (140 atoms): 63 s on 16 vCPUs (AMD EPYC).", "r²SCAN+rVV10 single point of a slab in our DFT code (140 atoms): 48 s on 16 vCPUs (AMD EPYC).", "r²SCAN+rVV10 single point of a slab in our DFT code (99 atoms): 847 s on 16 vCPUs (Intel Xeon)."]}